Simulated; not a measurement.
{"material": "Fdd2 Ag₂O₃(010) on Pnma GeS(001)", "family": "junctions of semiconductors and insulators", "design": {"substrate": "GeS", "film": "Ag2O3", "fit": 1}, "method": "One abrupt interface between two stoichiometric slabs in vacuum, at 0 K, with the film strained to the substrate. Indices are on the axes of each space group's standard setting. Each crystal was relaxed beforehand in r²SCAN+rVV10 in VASP. The learned potential PET-MAD ranked its faces and endings, and with D3 chose the arrangement, and but for magnetic metals and some other magnets set the film's thinning and inner displacements and each slab's far face, which DFT holds as they are. r²SCAN+rVV10 in our DFT code (PAW, 480 eV, dipole correction) relaxed up to 6 Å on each side of the interface, and the same atoms of each slab alone, for up to three pairs of endings. The values are those of the pair with the highest work of separation less the cost of its two cuts, which is the potential's less what the bare slabs gain in DFT. Band edges are those of the unstrained bulk crystals in HSE06, plus any spin–orbit shift from r²SCAN in VASP, lined up by the atoms' potentials in each slab's middle, and followed to the interface along any field there.", "check_against_measurements": {"summary": "The valence offsets were compared with published measurements on 103 pairs, whatever face was measured, and the conduction offsets on 40, many of them derived from measured gaps. They were 0.91 and 0.93 eV off (root mean square). Half of the valence offsets were within 0.38 eV, but 19 missed by over 1 eV, and the worst by 3.9 eV. Sorted afterwards, those with a face that is said to be made neutral by a partly filled plane, or with a warning of a field, did no better than predicting no change, and those with a gap of over 6 eV were about 1.2 eV off. The work and the dipole are unchecked. About a fifth of the library was added after this comparison: most of its magnets, ordered alloys and semimetals, every crystal of over 24 atoms, and those with Pr, Nd or a noble gas.", "properties": {"valence offset": {"bar": "missed, with a mean error in a change of 0.92 eV, against a bar of 0.35 and 1.76 for predicting no change", "least_change_taken_as_resolved": "0.95 eV"}, "conduction offset": {"bar": "missed, with a mean error in a change of 0.70 eV, against a bar of 0.35 and 1.42 for predicting no change", "least_change_taken_as_resolved": "0.95 eV"}}}, "known_limit": "Our DFT code often warns that a k-mesh, which is shifted off Γ, lacks the crystal's symmetry. For 107 bulk crystals with that warning, the HSE06 gaps were within 0.1 eV of VASP's. Its effect on the slabs is untested.", "warnings": ["Nothing tests how far the two crystals would react in time, or whether this interface could be grown. Other faces, endings or oxygen contents can give very different values."], "caution": "Some of these results are doubtful; see the notes after them.", "substrate": {"formula": "GeS", "space_group": "Pnma", "lattice_lengths_A": [10.519, 3.602, 4.409], "face": "(001)", "cells_in_the_ending": 1, "outer_planes_before_relaxing": "Ge, S₂ at 1.6 Å, Ge at 2.2 Å", "on_the_relaxed_bare_face": "each element's outermost atom lies at a depth of 0.0 Å for Ge and 1.2 Å for S", "hse06_gap_eV": 1.69, "r2scan_rvv10_gap_without_spin_orbit_coupling_eV": 1.3, "spin_orbit_coupling_included": true, "bare_ionisation_energy_eV": 5.12, "bare_electron_affinity_eV": 3.43}, "film": {"formula": "Ag2O3", "space_group": "Fdd2", "lattice_lengths_A": [10.478, 12.9, 3.621], "face": "(010)", "cells_in_the_ending": 1, "outer_planes_before_relaxing": "O, Ag at 0.5 Å, O at 1.1 Å, Ag at 1.7 Å", "on_the_relaxed_bare_face": "each element's outermost atom lies at a depth of 0.0 Å for O and 0.5 Å for Ag", "note": "The lattice lengths are the unstrained crystal's, and the bare levels the strained film's.", "hse06_gap_eV": 1.7, "r2scan_rvv10_gap_without_spin_orbit_coupling_eV": 0.71, "spin_orbit_coupling_included": true, "bare_ionisation_energy_eV": 7.62, "bare_electron_affinity_eV": 5.92}, "fit": "2 cells of Ag₂O₃(010) on 1 of GeS(001), with [001] along [010], in 37.9 Å² and 110 atoms; the film is strained by +0.4% and −0.5% in the plane and +0.4% along its normal", "values": {"valence_offset_eV": -0.39, "conduction_offset_eV": -0.38, "work_of_separation_J_per_m2": 3.1, "shortest_distance_across_A": 1.7, "interface_dipole_eV": 2.11, "alignment": "staggered (type II), with the lower conduction edge in Ag₂O₃ and the higher valence edge in GeS"}, "standard_errors": {}, "definitions": {"valence_offset_eV": "The film's valence edge less the substrate's.", "conduction_offset_eV": "The film's conduction edge less the substrate's.", "work_of_separation_J_per_m2": "The energy to part the interface into two relaxed slabs, with the film still strained.", "shortest_distance_across_A": "The shortest distance between an atom of the substrate and one of the film.", "interface_dipole_eV": "How far joining raises the film's levels against the substrate's, from where a common vacuum level puts them."}, "search": ["the learned potential PET-MAD, with D3's dispersion, relaxed 32 placings, and has a work of separation of 3.29 J/m² for this one", "GeS ends, before relaxing and in one cell of its face, in Ge, S₂ at 1.6 Å, Ge at 2.2 Å", "Ag₂O₃ ends, before relaxing and in one cell of its face, in O, Ag at 0.5 Å, O at 1.1 Å, Ag at 1.7 Å"], "other_endings": [], "bonding": "shortest distance across 1.70 Å (O–Ge, the film's atom first); contacts within 1.17 times their covalent radii and 0.7 Å of both atoms' shortest: O–Ge 10.6 per nm² at 1.70–1.85 Å, Ag–S 2.6 per nm² at 2.37 Å", "structure": {"cell_A": [[3.602, 0.0, 0.0], [0.0, 10.519, 0.0], [0.0, 0.0, 60.48]], "symbols": "Ge S S Ge Ge S S Ge Ge S S Ge Ge S S Ge Ge S S Ge Ge S S Ge Ge S S Ge Ge S S Ge Ge S S Ge Ge S S Ge O Ag O Ag O O Ag O Ag O O Ag O Ag O O Ag O Ag O O Ag O Ag O O Ag O Ag O O Ag O Ag O O Ag O Ag O O Ag O Ag O O Ag O Ag O O Ag O Ag O O Ag O Ag O O Ag O Ag O O Ag O Ag O", "substrate_atoms": 40, "positions_from_the_learned_potential_A": [[2.71, 0.47, 7.82], [0.91, 1.48, 9.09], [2.7, 8.92, 9.1], [0.9, 3.92, 9.58], [0.9, 9.25, 10.7], [2.7, 3.63, 11.16], [0.9, 6.89, 11.28], [2.71, 1.26, 11.88], [2.7, 6.58, 12.87], [0.91, 1.61, 13.47], [2.7, 8.92, 13.58], [0.9, 3.96, 14.13], [0.9, 9.22, 15.18], [2.7, 3.66, 15.72], [0.9, 6.85, 15.78], [2.7, 1.3, 16.33], [2.7, 6.56, 17.38], [0.9, 1.59, 17.93], [2.7, 8.92, 17.99], [0.9, 3.96, 18.54], [0.9, 9.22, 19.58], [2.7, 3.66, 20.13], [0.9, 6.85, 20.19], [2.7, 1.3, 20.74], [2.7, 6.56, 21.79], [0.9, 1.59, 22.34], [2.7, 8.92, 22.4], [0.9, 3.96, 22.95], [0.9, 9.22, 23.99], [2.69, 3.62, 24.52], [1.11, 7.15, 25.33], [2.69, 1.17, 24.84], [2.97, 6.78, 26.93], [0.89, 1.21, 26.41], [3.19, 9.08, 28.25], [0.8, 3.44, 27.31], [1.42, 9.32, 29.75], [2.57, 2.58, 28.67], [0.91, 5.53, 29.38], [2.86, 4.14, 30.31], [2.48, 8.04, 52.66], [1.11, 9.37, 52.19], [1.48, 5.44, 51.92], [2.66, 6.85, 51.1], [0.45, 8.21, 50.52], [3.06, 5.59, 49.51], [3.48, 9.42, 49.02], [2.22, 8.04, 48.4], [3.46, 6.63, 47.81], [3.06, 10.48, 47.35], [0.36, 7.85, 46.25], [2.59, 9.28, 45.79], [3.15, 5.42, 45.18], [0.79, 6.82, 44.57], [2.17, 8.24, 44.12], [1.27, 5.61, 43.01], [1.68, 9.44, 42.55], [0.45, 8.05, 41.95], [1.68, 6.65, 41.34], [1.26, 10.48, 40.88], [2.16, 7.85, 39.78], [0.78, 9.28, 39.31], [1.34, 5.42, 38.71], [2.59, 6.82, 38.1], [0.37, 8.24, 37.64], [3.07, 5.61, 36.54], [3.47, 9.47, 36.05], [2.21, 8.07, 35.41], [3.43, 6.62, 34.83], [3.08, 10.5, 34.28], [0.07, 7.67, 33.12], [1.64, 9.15, 33.34], [2.74, 5.12, 31.87], [0.41, 6.68, 31.4], [1.77, 8.08, 30.91], [0.67, 2.78, 52.66], [2.91, 4.11, 52.19], [3.28, 0.18, 51.92], [0.86, 1.59, 51.1], [2.25, 2.95, 50.52], [1.26, 0.33, 49.51], [1.68, 4.16, 49.02], [0.42, 2.78, 48.4], [1.65, 1.37, 47.81], [1.26, 5.22, 47.35], [2.16, 2.59, 46.25], [0.78, 4.02, 45.79], [1.34, 0.16, 45.18], [2.59, 1.56, 44.57], [0.37, 2.98, 44.12], [3.07, 0.35, 43.01], [3.49, 4.18, 42.55], [2.25, 2.79, 41.95], [3.48, 1.39, 41.34], [3.06, 5.22, 40.88], [0.36, 2.59, 39.78], [2.59, 4.02, 39.31], [3.15, 0.16, 38.71], [0.79, 1.56, 38.1], [2.17, 2.98, 37.64], [1.27, 0.35, 36.54], [1.65, 4.19, 36.09], [0.42, 2.79, 35.43], [1.73, 1.41, 34.88], [1.21, 5.18, 34.39], [2.05, 2.33, 33.15], [0.68, 3.87, 32.9], [1.29, 0.3, 30.55], [3.25, 0.97, 31.93], [0.46, 3.02, 31.06]], "relaxed_positions_A": [[2.71, 0.47, 7.82], [0.91, 1.48, 9.09], [2.7, 8.92, 9.1], [0.9, 3.92, 9.58], [0.9, 9.25, 10.7], [2.7, 3.63, 11.16], [0.9, 6.89, 11.28], [2.71, 1.26, 11.88], [2.7, 6.58, 12.87], [0.91, 1.61, 13.47], [2.7, 8.92, 13.58], [0.9, 3.96, 14.13], [0.9, 9.22, 15.18], [2.7, 3.66, 15.72], [0.9, 6.85, 15.78], [2.7, 1.3, 16.33], [2.7, 6.56, 17.38], [0.9, 1.59, 17.93], [2.7, 8.92, 17.99], [0.9, 3.96, 18.54], [0.9, 9.22, 19.58], [2.7, 3.66, 20.13], [0.9, 6.85, 20.19], [2.7, 1.3, 20.74], [2.7, 6.56, 21.79], [0.9, 1.59, 22.34], [2.7, 8.92, 22.4], [0.9, 3.96, 22.95], [0.9, 9.22, 23.99], [2.7, 3.65, 24.52], [1.08, 7.14, 25.29], [2.69, 1.22, 24.8], [2.94, 6.78, 26.92], [0.89, 1.25, 26.36], [3.15, 9.07, 28.18], [0.81, 3.44, 27.3], [1.38, 9.32, 29.68], [2.58, 2.57, 28.66], [0.93, 5.57, 29.37], [2.92, 4.14, 30.27], [2.45, 8.05, 52.64], [1.08, 9.38, 52.17], [1.45, 5.44, 51.9], [2.64, 6.86, 51.08], [0.43, 8.22, 50.5], [3.04, 5.6, 49.49], [3.45, 9.43, 49.0], [2.2, 8.04, 48.38], [3.43, 6.64, 47.79], [3.04, 10.49, 47.34], [0.34, 7.86, 46.23], [2.56, 9.29, 45.77], [3.12, 5.43, 45.16], [0.76, 6.82, 44.56], [2.14, 8.25, 44.1], [1.24, 5.62, 42.99], [1.66, 9.45, 42.54], [0.42, 8.06, 41.93], [1.66, 6.66, 41.32], [1.24, 10.49, 40.86], [2.14, 7.86, 39.76], [0.76, 9.29, 39.29], [1.32, 5.43, 38.69], [2.56, 6.82, 38.08], [0.34, 8.25, 37.62], [3.04, 5.62, 36.52], [3.47, 9.46, 36.03], [2.2, 8.06, 35.4], [3.42, 6.62, 34.81], [3.03, 10.5, 34.3], [0.06, 7.68, 33.11], [1.62, 9.17, 33.28], [2.79, 5.1, 31.84], [0.42, 6.69, 31.39], [1.74, 8.13, 30.89], [0.65, 2.79, 52.64], [2.88, 4.12, 52.17], [3.25, 0.18, 51.9], [0.84, 1.6, 51.08], [2.23, 2.96, 50.5], [1.24, 0.34, 49.49], [1.65, 4.17, 49.0], [0.4, 2.78, 48.38], [1.63, 1.38, 47.79], [1.24, 5.23, 47.34], [2.14, 2.6, 46.23], [0.76, 4.03, 45.77], [1.32, 0.17, 45.16], [2.56, 1.56, 44.56], [0.34, 2.99, 44.1], [3.04, 0.36, 42.99], [3.46, 4.19, 42.54], [2.22, 2.8, 41.93], [3.46, 1.4, 41.32], [3.04, 5.23, 40.86], [0.34, 2.6, 39.76], [2.56, 4.03, 39.29], [3.12, 0.17, 38.69], [0.76, 1.56, 38.08], [2.14, 2.99, 37.62], [1.24, 0.36, 36.52], [1.64, 4.19, 36.08], [0.41, 2.8, 35.44], [1.7, 1.42, 34.88], [1.18, 5.17, 34.37], [2.08, 2.36, 33.18], [0.7, 3.87, 32.87], [1.23, 0.32, 30.43], [3.24, 0.98, 31.88], [0.52, 3.02, 31.03]], "largest_force_eV_per_A": 0.017}, "notes_on_the_results": {"warnings": ["The slab of Ag₂O₃ carries a field, by which its levels are put 0.14 eV lower at the interface than in its middle. The values are less sure for that.", "The joined cell has next to no gap in r²SCAN, so the offsets depend on how the states there are filled.", "The joined cell has rearranged, moving an atom of Ge in GeS by 2.4 Å and an atom of O in Ag₂O₃ by 1.8 Å, and another search could end elsewhere.", "The crystals have begun to react or mix, and the values include that. These atoms have lost at least half of their shortest bonds to their own crystal, and are bonded to the other: 1 O of Ag₂O₃ (from Ag to Ge)."]}, "run_times": ["structure search with the learned potential PET-MAD and D3 (110 atoms): 218 s on 16 vCPUs (Intel Xeon).", "r²SCAN+rVV10 potentials and edges of a bulk crystal in our DFT code, 2 runs (8 to 10 atoms): 6 to 10 s each on 16 vCPUs (Intel Xeon).", "HSE06 band edges of a bulk crystal in our DFT code, 2 runs (8 to 10 atoms): 6 to 29 s each on 16 vCPUs (AMD EPYC, Intel Xeon).", "r²SCAN+rVV10 relaxation of a slab in our DFT code, 3 runs (40 to 110 atoms): 51 to 428 s each on 16 vCPUs (Intel Xeon).", "r²SCAN+rVV10 single point of a slab in our DFT code, 3 runs (40 to 110 atoms): 26 to 148 s each on 16 vCPUs (Intel Xeon)."]}